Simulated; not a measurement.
{"series": "Au clusters on Co(0001)", "what_changes": "the number of atoms", "about": "These values are gathered from the members' own records, and the series may have further members that aren't given here. A pair of members is compared in the methods that have both. The methods disagree on it if two put it in opposite orders, each by more than any stated margin, and it's otherwise too close to tell if one is within that margin. Signs are counted likewise. A percentage is null where the mean size is within the margin. Agreement between methods doesn't show that they're right.", "quantities": [{"quantity": "heaped less flat, for the whole cluster (positive if flat is lower), in eV", "methods_and_checks": ["Slab DFT in our DFT code, on the lowest flat and heaped clusters that a search with learned potentials and DFT found. Each semilocal method relaxed those, and any hybrid's or VASP's values are single points. A positive binding is a gain. One that breaks or much stretches a bond of the slab counts as reacted, and is used only where no other was found, or where most clusters react. A cluster is heaped if an atom sits on top of others, or stands over 1.2 Å above one and clearly further from the slab, so an upright one counts. Any other is called flat, and can be tilted, puckered or even three-dimensional. Either may be a saddle. This method missed our own marks against measurements. In r²SCAN+rVV10, dimers' binding on metals had a median error of 47% (0.09 eV; always guessing the measured median gives 34%), too strong in 6 of 14, with the right sign in 10 of 11 changes over 0.1 eV. Lone atoms' binding, nearly all on metals, had a median error of 26% (0.53 eV; always guessing the measured median gives 15%), too strong in 21 of 26, with the right sign in 48 of 62 changes over 0.1 eV. Whether the flat cluster of six is the lower gave the observed wetting in 50 of 59 pairs, and wrongly said 'wets' in 9 and 'does not wet' in 0, while guessing that metals alone are wetted gets 50. No nitride, silica or passivated face was among these. The search can miss a form's lowest cluster, and the slab, its mesh or a sheet's cell can be too small. A search of twice the effort from another seed, on 25 random pairs whose surface mostly stays intact, ended over 0.1 eV lower for 8 of 129 structures and as much higher for 1 (by at most 1.2 eV, or 11% of that one's binding against free atoms). It found 6 forms that the first hadn't, and missed 3. With a denser mesh (and a metal one layer thicker) or a wider sheet, the binding per atom of 12 clusters of four against free atoms moved by at most 0.09 eV (2%). Heaped less flat moved by at most 0.11 eV (10% of its mean size), but for one case whose new search missed the lowest heap, by 2.0 eV."], "members": [{"member": "2 atoms", "RPBE": 1.1, "r²SCAN+rVV10": 1.8}, {"member": "3 atoms", "RPBE": 0.67, "r²SCAN+rVV10": 1.17}, {"member": "4 atoms", "note": "Its own record lists doubts.", "RPBE": 0.45, "r²SCAN+rVV10": 0.68}], "agreement": {"margin": 0.05, "r²SCAN+rVV10 against RPBE": {"on_each_member's_sign": {"agree": 3, "disagree": 0}, "on_each_pair's_order": {"agree": 3, "disagree": 0}, "mean_difference": 0.477, "mean_absolute_difference_as_percent_of_the_mean_size": 64.4, "mean_absolute_difference_in_changes_between_members_as_percent_of_their_mean_size": 72.3}}}, {"quantity": "binding of the last atom, against a lone adatom, in eV", "methods_and_checks": ["Slab DFT in our DFT code, on the lowest flat and heaped clusters that a search with learned potentials and DFT found. Each semilocal method relaxed those, and any hybrid's or VASP's values are single points. A positive binding is a gain. One that breaks or much stretches a bond of the slab counts as reacted, and is used only where no other was found, or where most clusters react. A cluster is heaped if an atom sits on top of others, or stands over 1.2 Å above one and clearly further from the slab, so an upright one counts. Any other is called flat, and can be tilted, puckered or even three-dimensional. Either may be a saddle. This method missed our own marks against measurements. In r²SCAN+rVV10, dimers' binding on metals had a median error of 47% (0.09 eV; always guessing the measured median gives 34%), too strong in 6 of 14, with the right sign in 10 of 11 changes over 0.1 eV. Lone atoms' binding, nearly all on metals, had a median error of 26% (0.53 eV; always guessing the measured median gives 15%), too strong in 21 of 26, with the right sign in 48 of 62 changes over 0.1 eV. Whether the flat cluster of six is the lower gave the observed wetting in 50 of 59 pairs, and wrongly said 'wets' in 9 and 'does not wet' in 0, while guessing that metals alone are wetted gets 50. No nitride, silica or passivated face was among these. The search can miss a form's lowest cluster, and the slab, its mesh or a sheet's cell can be too small. A search of twice the effort from another seed, on 25 random pairs whose surface mostly stays intact, ended over 0.1 eV lower for 8 of 129 structures and as much higher for 1 (by at most 1.2 eV, or 11% of that one's binding against free atoms). It found 6 forms that the first hadn't, and missed 3. With a denser mesh (and a metal one layer thicker) or a wider sheet, the binding per atom of 12 clusters of four against free atoms moved by at most 0.09 eV (2%). Heaped less flat moved by at most 0.11 eV (10% of its mean size), but for one case whose new search missed the lowest heap, by 2.0 eV."], "members": [{"member": "2 atoms", "RPBE": -0.01, "r²SCAN+rVV10": 0.09}, {"member": "3 atoms", "RPBE": 0.09, "r²SCAN+rVV10": 0.27}, {"member": "4 atoms", "note": "Its own record lists doubts.", "RPBE": 0.0, "r²SCAN+rVV10": 0.08}], "agreement": {"margin": 0.05, "r²SCAN+rVV10 against RPBE": {"on_each_member's_sign": {"agree": 1, "disagree": 0, "too_close_to_tell": 2}, "on_each_pair's_order": {"agree": 2, "disagree": 0, "too_close_to_tell": 1}, "mean_difference": 0.12, "mean_absolute_difference_as_percent_of_the_mean_size": null, "mean_absolute_difference_in_changes_between_members_as_percent_of_their_mean_size": 100.0}}}, {"quantity": "energy per atom over the bulk metal, in eV", "methods_and_checks": ["Slab DFT in our DFT code, on the lowest flat and heaped clusters that a search with learned potentials and DFT found. Each semilocal method relaxed those, and any hybrid's or VASP's values are single points. A positive binding is a gain. One that breaks or much stretches a bond of the slab counts as reacted, and is used only where no other was found, or where most clusters react. A cluster is heaped if an atom sits on top of others, or stands over 1.2 Å above one and clearly further from the slab, so an upright one counts. Any other is called flat, and can be tilted, puckered or even three-dimensional. Either may be a saddle. This method missed our own marks against measurements. In r²SCAN+rVV10, dimers' binding on metals had a median error of 47% (0.09 eV; always guessing the measured median gives 34%), too strong in 6 of 14, with the right sign in 10 of 11 changes over 0.1 eV. Lone atoms' binding, nearly all on metals, had a median error of 26% (0.53 eV; always guessing the measured median gives 15%), too strong in 21 of 26, with the right sign in 48 of 62 changes over 0.1 eV. Whether the flat cluster of six is the lower gave the observed wetting in 50 of 59 pairs, and wrongly said 'wets' in 9 and 'does not wet' in 0, while guessing that metals alone are wetted gets 50. No nitride, silica or passivated face was among these. The search can miss a form's lowest cluster, and the slab, its mesh or a sheet's cell can be too small. A search of twice the effort from another seed, on 25 random pairs whose surface mostly stays intact, ended over 0.1 eV lower for 8 of 129 structures and as much higher for 1 (by at most 1.2 eV, or 11% of that one's binding against free atoms). It found 6 forms that the first hadn't, and missed 3. With a denser mesh (and a metal one layer thicker) or a wider sheet, the binding per atom of 12 clusters of four against free atoms moved by at most 0.09 eV (2%). Heaped less flat moved by at most 0.11 eV (10% of its mean size), but for one case whose new search missed the lowest heap, by 2.0 eV."], "members": [{"member": "2 atoms", "RPBE": -0.13, "r²SCAN+rVV10": 0.17}, {"member": "3 atoms", "RPBE": -0.16, "r²SCAN+rVV10": 0.09}, {"member": "4 atoms", "note": "Its own record lists doubts.", "RPBE": -0.16, "r²SCAN+rVV10": 0.1}], "agreement": {"margin": 0.04, "r²SCAN+rVV10 against RPBE": {"on_each_member's_sign": {"agree": 0, "disagree": 3}, "on_each_pair's_order": {"agree": 0, "disagree": 0, "too_close_to_tell": 3}, "mean_difference": 0.27, "mean_absolute_difference_as_percent_of_the_mean_size": 180.0, "mean_absolute_difference_in_changes_between_members_as_percent_of_their_mean_size": null}}}]}